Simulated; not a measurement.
{"property": "how strain changes a point defect's energies", "host": "zinc-blende InP", "formula": "InP", "defect": "C on a site of P", "symbol": "C_P", "method": "Plane-wave PAW DFT, in a supercell of 256 sites with one k-point away from Γ, Gaussian smearing of 0.01 eV and no symmetry, at 0 K and without vibrations, dispersion or spin–orbit coupling. Each charge starts from its own lowest site, structure and spin, which a search of many sites, rebonded shapes and random moves had found in r²SCAN and HSE06, without strain and with an older build. HSE06 relaxed the atoms to 0.005 eV/Å without strain, and to 0.01 at each strain of the series. DD-r²SCAN and r²SCAN each moved the atoms again, without strain. Each method has its own lattice and elastic constants, and its cutoff's middle is 390 eV in HSE06, 450 eV in DD-r²SCAN and 450 eV in r²SCAN. DD-r²SCAN is a dielectric-dependent global hybrid on r²SCAN, whose 10.3% of exact exchange is the inverse of r²SCAN's optical permittivity. Each relaxed cell was searched for lower electronic states. A strained one starts from the unstrained structure and magnetic order, so another form may come lower under strain. Dipoles come from the stress less the perfect supercell's, averaged over the defect's own symmetry. Charged formation energies have Kumagai and Oba's correction, with r²SCAN's static permittivity and its slope in the strain. Their dipoles take the band edge's own slope, in place of the program's estimated offset.", "known_error": "Against measurements, and as a share of their mean size, HSE06 missed the volumes of 12 dopants in Si, Ge, GaAs and diamond by 20% on average, the pressure shifts of 16 levels in Si, Ge, GaAs and InP by 19%, and the traceless dipoles of 6 defects in Si and diamond by 26%, with every clear sign right. Most of those levels' shifts are largely the band's own. No other host was checked, and so no oxide or nitride.", "definitions": "Strain and stress are positive in tension. The conventional cell's a lies along x and its b in the plane of x and y, and tensors are listed as xx, yy, zz, yz, xz and xy. The elastic dipole is minus the formation energy's slope in the strain, with the atoms' chemical potentials fixed. The relaxation volume is that energy's slope in the pressure, where 1 Å³ is 6.24 meV/GPa. It's the crystal's change of volume at a fixed number of sites. An atom's listed neighbours are only its nearest, and may leave out bonds that are over about a tenth longer. A charged defect's values depend on where its electrons go, and have the Fermi level tied to the valence band's top unless they name the conduction band. Where a strain splits either edge, dipoles and slopes take its mean, while the series takes the highest valence state and the lowest conduction one. Under biaxial strain the crystal is a film on the named plane with a free face, and under uniaxial stress a bar along the named direction with free sides, both by linear elasticity.", "notes": [], "host_crystal": {"space_group": "F-43m", "a_b_c_Å": {"HSE06": [5.902, 5.902, 5.902], "DD-r²SCAN": [5.892, 5.892, 5.892], "r²SCAN": [5.907, 5.907, 5.907]}, "volume_per_atom_Å3": {"HSE06": 25.7, "DD-r²SCAN": 25.57, "r²SCAN": 25.76}, "bulk_modulus_GPa": {"HSE06": 69, "DD-r²SCAN": 71, "r²SCAN": 68}, "elastic_constants_in_HSE06_GPa": {"C11": 100, "C12": 54, "C44": 47}, "band_gap_eV": {"HSE06": 1.36, "DD-r²SCAN": 1.53, "r²SCAN": 1.03}, "gap_under_pressure_meV_per_GPa": {"HSE06": 88.5, "DD-r²SCAN": 87.7, "r²SCAN": 85.5}, "dipole_to_add_per_unit_charge_for_the_conduction_band_in_HSE06_eV": [6.1, 6.1, 6.1, 0.0, 0.0, 0.0]}, "states": [{"charge": -1, "net_spin_μB": 0, "structure_in_HSE06": {"point_group_within_0.04_Å": "-43m", "in_words": "One C has 4 In at 2.22 Å, and lies on a site of P, which in the perfect crystal has 4 neighbours at a mean 2.56 Å. The host's other largest moves are In by 0.34 Å, In by 0.34 Å, In by 0.34 Å and In by 0.34 Å.", "nearest_atoms_Å": ["C 0.00 0.00 0.00", "In 1.28 -1.28 -1.28", "In -1.28 1.28 -1.28", "In -1.28 -1.28 1.28", "In 1.28 1.28 1.28"]}, "Bader_charges_and_volumes_in_HSE06": "C -1.40 e and 18.5 Å³; the perfect host's In +0.99 e and 21.4 Å³; the perfect host's P -0.99 e and 30.0 Å³", "elastic_dipole_eV": {"HSE06": [-9.7, -9.7, -9.7, 0.0, 0.0, 0.0], "DD-r²SCAN": [-9.8, -9.8, -9.8, 0.0, 0.0, 0.0], "r²SCAN": [-9.5, -9.5, -9.5, 0.0, 0.0, 0.0]}, "relaxation_volume_Å3": {"HSE06": -22.5, "DD-r²SCAN": -22.0, "r²SCAN": -22.3}, "relaxation_volume_with_the_Fermi_level_at_the_conduction_band_Å3": {"HSE06": -36.6, "DD-r²SCAN": -36.1, "r²SCAN": -36.0}, "slopes_of_the_formation_energy": {"meV_per_%_of_biaxial_strain": {"(0 0 1)": {"HSE06": 90, "DD-r²SCAN": 89, "r²SCAN": 86}}, "meV_per_%_of_strain_under_uniaxial_stress": {"[1 1 0]": {"HSE06": 45, "DD-r²SCAN": 44, "r²SCAN": 43}}}}], "agreement_of_the_methods": "Each of the defect's volumes and slopes has 3 methods. Of the 4 that aren't close to zero, they agree on every sign, and their range is a median 3% of the largest size.", "series_in_HSE06": {"hydrostatic_pressure": {"volume_change_%": [-1.5, 0.0, 1.5], "pressure_GPa": [1.08, 0.0, -1.0], "band_gap_eV": [1.456, 1.364, 1.272], "charge_-1": {"change_in_formation_energy_meV": [-149, 0, 142], "mean_distance_from_C_to_its_4_nearest_In_Å": [2.207, 2.218, 2.229]}}, "biaxial_strain_on_(0 0 1)": {"strain_%": [-2.0, -1.0, 0.0, 1.0, 2.0], "stress_GPa": [-2.05, -0.99, 0.0, 0.94, 1.82], "volume_change_per_unit_strain": 0.93, "band_gap_eV": [1.398, 1.384, 1.364, 1.24, 1.119], "rise_of_the_valence_top_beyond_its_mean_slope_meV": [75, 36, 0, 66, 127], "what_spin–orbit_coupling_would_add_to_that_rise_meV": [-3, -2, 0, -21, -28], "charge_-1": {"change_in_formation_energy_meV": [-259, -127, 0, 24, 50], "mean_distance_from_C_to_its_4_nearest_In_Å": [2.205, 2.211, 2.218, 2.225, 2.232]}}, "uniaxial_stress_along_[1 1 0]": {"strain_%": [-1.0, 0.0, 1.0], "stress_GPa": [-0.97, 0.0, 0.94], "volume_change_per_unit_strain": 0.46, "band_gap_eV": [1.339, 1.364, 1.302], "rise_of_the_valence_top_beyond_its_mean_slope_meV": [51, 0, 32], "what_spin–orbit_coupling_would_add_to_that_rise_meV": [-18, 0, -8], "charge_-1": {"change_in_formation_energy_meV": [-96, 0, 12], "mean_distance_from_C_to_its_4_nearest_In_Å": [2.215, 2.218, 2.221]}}}, "run_times": ["HSE06 relaxation and search for lower states of the perfect supercell, in the DFT code (256 atoms): 72 s on one H200.", "HSE06 relaxation and search for lower states, in the DFT code (256 atoms): 69 s on one H200.", "HSE06 relaxations and searches for lower states under strain of the perfect supercell, in the DFT code, 3 runs (256 atoms): 112 to 225 s each on one H200.", "HSE06 relaxations and searches for lower states under strain, in the DFT code (256 atoms): 491 s on one H200.", "DD-r²SCAN relaxation and search for lower states of the perfect supercell, in the DFT code (256 atoms): 83 s on one H200.", "DD-r²SCAN relaxation and search for lower states, in the DFT code (256 atoms): 94 s on one H200.", "r²SCAN relaxation and search for lower states of the perfect supercell, in the DFT code (256 atoms): 167 s on 32 vCPUs (AMD EPYC).", "r²SCAN relaxation and search for lower states, in the DFT code (256 atoms): 257 s on 32 vCPUs (Intel Xeon)."]}